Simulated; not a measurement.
{"material": "amorphous Si₈₅Mg₁₀Y₅ oxynitride with 30% N", "family": "silicate, aluminate and oxynitride glasses", "design": {"Al": 0, "Mg": 10, "Sr": 0, "La": 0, "Y": 5, "Sc": 0, "Ta": 0, "Ti": 0, "nitrogen": 30}, "nominal_atomic_percent": {"Si": 32.31, "Mg": 3.8, "Y": 1.9, "O": 43.39, "N": 18.59}, "method": "One small cell of this glass, which a learned potential quenched from the melt. r²SCAN in the DFT code relaxed the atoms without spin, in a cell whose volume the potential had set, and HSE06 was run on the result. A gap lies between a cell's highest filled and lowest empty levels at Γ, so tail and defect states count. The formation energy is from the elements' crystals and O₂ and N₂ molecules, with no correction. The quench is many orders of magnitude faster than any real melt's, and the glass has no hydrogen or pores, so a deposited film may be denser or lighter. This composition may crystallise, unmix or lose nitrogen when it is really melted.", "check_against_measurements": "None of these values has been checked against measurements.", "atoms_in_the_cell": {"Mg": 3, "N": 14, "O": 33, "Si": 24, "Y": 2}, "shows_crystalline_order": false, "formation_energy_ev_per_atom": -2.335, "r2scan_gap_ev": 3.921, "hse06_gap_ev": 4.848, "relaxation": {"converged": true, "steps": 6, "energy_change_ev": -0.092, "largest_force_left_ev_per_angstrom": 0.051}, "structure_from_the_learned_potential": {"cubic_cell_side_angstrom": 9.955, "positions_angstrom": {"Mg": [[9.502, 5.521, 4.384], [8.874, 8.555, 9.879], [9.34, 2.656, 3.304]], "N": [[2.03, 7.621, 9.346], [1.152, 2.612, 9.534], [9.548, 6.718, 0.516], [1.591, 5.959, 4.611], [3.319, 2.669, 1.492], [5.768, 0.18, 7.85], [4.758, 7.488, 2.053], [4.325, 6.555, 4.785], [3.328, 0.163, 8.546], [2.768, 9.604, 1.234], [4.43, 1.155, 3.145], [2.948, 8.66, 3.871], [2.899, 7.434, 6.642], [4.547, 2.616, 7.066]], "O": [[0.549, 3.639, 4.481], [3.929, 0.35, 5.756], [8.66, 1.732, 9.118], [1.811, 4.99, 0.835], [5.544, 3.723, 3.126], [4.463, 5.305, 7.25], [5.097, 0.509, 0.634], [8.477, 5.743, 8.173], [6.684, 2.409, 0.817], [6.655, 1.859, 5.786], [6.948, 3.351, 8.062], [8.137, 4.217, 3.581], [1.225, 5.479, 7.994], [3.187, 3.6, 4.12], [6.853, 6.238, 0.407], [8.548, 6.536, 5.716], [8.28, 1.138, 3.959], [3.375, 3.921, 9.054], [9.245, 1.961, 6.369], [7.727, 9.562, 6.016], [7.202, 8.737, 1.135], [7.878, 8.194, 8.073], [5.781, 7.657, 6.746], [8.482, 4.137, 0.053], [0.535, 9.894, 9.659], [6.318, 4.363, 5.596], [2.237, 3.796, 6.477], [5.158, 8.066, 9.506], [5.634, 8.886, 4.089], [1.863, 7.218, 1.955], [0.291, 7.797, 7.318], [6.594, 6.214, 3.602], [9.389, 1.499, 1.637]], "Si": [[8.112, 1.147, 5.583], [6.64, 4.604, 3.994], [4.288, 0.924, 7.221], [4.876, 9.62, 9.197], [1.272, 6.53, 0.594], [2.695, 7.188, 4.895], [2.356, 3.544, 0.298], [6.73, 8.931, 7.116], [3.103, 8.193, 2.204], [0.041, 1.513, 0.142], [7.532, 2.879, 9.528], [2.136, 9.327, 9.581], [8.809, 7.028, 7.185], [3.773, 1.0, 1.511], [5.366, 7.264, 3.67], [4.482, 6.729, 6.479], [4.223, 9.786, 4.274], [8.347, 5.75, 9.841], [3.577, 3.95, 7.474], [4.128, 2.926, 3.028], [1.942, 4.32, 4.876], [1.673, 7.006, 7.766], [6.148, 3.108, 6.645], [6.031, 7.585, 0.852]], "Y": [[7.027, 0.795, 2.161], [0.094, 3.566, 7.695]]}}, "structure_relaxed_by_dft": {"cubic_cell_side_angstrom": 9.955, "positions_angstrom": {"Mg": [[9.5, 5.545, 4.357], [8.897, 8.541, 9.866], [9.35, 2.648, 3.33]], "N": [[2.013, 7.626, 9.354], [1.143, 2.63, 9.547], [9.55, 6.698, 0.541], [1.578, 5.985, 4.612], [3.307, 2.666, 1.497], [5.766, 0.165, 7.883], [4.769, 7.513, 2.064], [4.328, 6.55, 4.794], [3.326, 0.183, 8.563], [2.764, 9.605, 1.226], [4.404, 1.153, 3.156], [2.956, 8.65, 3.874], [2.901, 7.417, 6.647], [4.548, 2.623, 7.067]], "O": [[0.54, 3.66, 4.504], [3.947, 0.332, 5.773], [8.675, 1.745, 9.09], [1.819, 4.984, 0.842], [5.545, 3.714, 3.123], [4.488, 5.304, 7.266], [5.096, 0.504, 0.659], [8.491, 5.738, 8.176], [6.692, 2.389, 0.775], [6.622, 1.839, 5.79], [6.962, 3.345, 8.039], [8.144, 4.222, 3.562], [1.23, 5.475, 8.024], [3.173, 3.631, 4.102], [6.856, 6.242, 0.394], [8.552, 6.526, 5.712], [8.246, 1.148, 3.958], [3.385, 3.906, 9.048], [9.201, 1.972, 6.357], [7.718, 9.554, 6.011], [7.204, 8.742, 1.097], [7.88, 8.181, 8.077], [5.793, 7.655, 6.742], [8.483, 4.127, 0.055], [0.525, 9.905, 9.665], [6.343, 4.355, 5.58], [2.256, 3.832, 6.469], [5.143, 8.06, 9.504], [5.641, 8.891, 4.111], [1.881, 7.198, 1.963], [0.281, 7.772, 7.33], [6.605, 6.22, 3.586], [9.378, 1.496, 1.634]], "Si": [[8.081, 1.143, 5.575], [6.647, 4.608, 3.975], [4.31, 0.921, 7.227], [4.856, 9.616, 9.225], [1.275, 6.519, 0.601], [2.701, 7.189, 4.903], [2.365, 3.554, 0.29], [6.739, 8.926, 7.129], [3.1, 8.197, 2.204], [0.029, 1.529, 0.138], [7.536, 2.88, 9.504], [2.122, 9.328, 9.58], [8.805, 7.01, 7.179], [3.766, 1.004, 1.525], [5.37, 7.266, 3.683], [4.489, 6.728, 6.487], [4.225, 9.774, 4.281], [8.353, 5.74, 9.843], [3.58, 3.967, 7.47], [4.121, 2.934, 3.037], [1.936, 4.354, 4.866], [1.663, 7.001, 7.773], [6.148, 3.115, 6.63], [6.029, 7.579, 0.841]], "Y": [[7.04, 0.78, 2.138], [0.101, 3.573, 7.667]]}}, "run_times": ["a learned potential's quench at 7 K/ps in LAMMPS, 4 melts to a run, 4 runs (400 to 402 atoms): 4,256 to 4,359 s each on 4 vCPUs (AMD EPYC).", "a learned potential's quench of 6 small cells in LAMMPS (79 atoms): 311 s on 4 vCPUs (AMD EPYC).", "r²SCAN relaxation, 6 runs (76 to 79 atoms): 21 to 129 s each on 16 vCPUs (Intel Xeon).", "r²SCAN single point, 6 runs (76 to 79 atoms): 6 to 16 s each on 16 vCPUs (Intel Xeon).", "HSE06 single point, 6 runs (76 to 79 atoms): 17 to 39 s each on 16 vCPUs (Intel Xeon)."]}